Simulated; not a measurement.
{"material": "Cmcm Ta₃N₅(110) on P6₃/mmc WSe₂(0001)", "family": "junctions of semiconductors and insulators", "design": {"substrate": "WSe2", "film": "Ta3N5", "fit": 1}, "method": "One abrupt interface between two stoichiometric slabs in vacuum, at 0 K, with the film strained to the substrate. Indices are on the axes of each space group's standard setting. Each crystal was relaxed beforehand in r²SCAN+rVV10 in VASP. The learned potential PET-MAD ranked its faces and endings, and with D3 chose the arrangement, and but for magnetic metals and some other magnets set the film's thinning and inner displacements and each slab's far face, which DFT holds as they are. r²SCAN+rVV10 in our DFT code (PAW, 480 eV, dipole correction) relaxed up to 6 Å on each side of the interface, and the same atoms of each slab alone, for up to three pairs of endings. The values are those of the pair with the highest work of separation less the cost of its two cuts, which is the potential's less what the bare slabs gain in DFT. Band edges are those of the unstrained bulk crystals in HSE06, plus any spin–orbit shift from r²SCAN in VASP, lined up by the atoms' potentials in each slab's middle, and followed to the interface along any field there.", "check_against_measurements": {"summary": "The valence offsets were compared with published measurements on 103 pairs, whatever face was measured, and the conduction offsets on 40, many of them derived from measured gaps. They were 0.91 and 0.93 eV off (root mean square). Half of the valence offsets were within 0.38 eV, but 19 missed by over 1 eV, and the worst by 3.9 eV. Sorted afterwards, those with a face that is said to be made neutral by a partly filled plane, or with a warning of a field, did no better than predicting no change, and those with a gap of over 6 eV were about 1.2 eV off. The work and the dipole are unchecked. About a fifth of the library was added after this comparison: most of its magnets, ordered alloys and semimetals, every crystal of over 24 atoms, and those with Pr, Nd or a noble gas.", "properties": {"valence offset": {"bar": "missed, with a mean error in a change of 0.92 eV, against a bar of 0.35 and 1.76 for predicting no change", "least_change_taken_as_resolved": "0.95 eV"}, "conduction offset": {"bar": "missed, with a mean error in a change of 0.70 eV, against a bar of 0.35 and 1.42 for predicting no change", "least_change_taken_as_resolved": "0.95 eV"}}}, "known_limit": "Our DFT code often warns that a k-mesh, which is shifted off Γ, lacks the crystal's symmetry. For 107 bulk crystals with that warning, the HSE06 gaps were within 0.1 eV of VASP's. Its effect on the slabs is untested.", "warnings": ["Nothing tests how far the two crystals would react in time, or whether this interface could be grown. Other faces, endings or oxygen contents can give very different values."], "caution": "Some of these results are doubtful; see the notes after them.", "substrate": {"formula": "WSe2", "space_group": "P6_3/mmc", "lattice_lengths_A": [3.299, 3.299, 13.083], "face": "(0001)", "cells_in_the_ending": 1, "outer_planes_before_relaxing": "Se, W at 1.7 Å", "on_the_relaxed_bare_face": "each element's outermost atom lies at a depth of 0.0 Å for Se and 1.7 Å for W", "hse06_gap_eV": 1.42, "r2scan_rvv10_gap_without_spin_orbit_coupling_eV": 1.12, "spin_orbit_coupling_included": true, "bare_ionisation_energy_eV": 5.12, "bare_electron_affinity_eV": 3.7}, "film": {"formula": "Ta3N5", "space_group": "Cmcm", "lattice_lengths_A": [3.874, 10.24, 10.272], "face": "(110)", "cells_in_the_ending": 1, "outer_planes_before_relaxing": "N₃, Ta₃ at 0.6 Å, N₂ at 0.9 Å, N₂ at 1.3 Å", "on_the_relaxed_bare_face": "each element's outermost atom lies at a depth of 0.0 Å for N and 0.6 Å for Ta", "note": "The lattice lengths are the unstrained crystal's, and the bare levels the strained film's.", "hse06_gap_eV": 2.24, "r2scan_rvv10_gap_without_spin_orbit_coupling_eV": 1.58, "spin_orbit_coupling_included": true, "bare_ionisation_energy_eV": 6.42, "bare_electron_affinity_eV": 4.19}, "fit": "1 cell of Ta₃N₅(110) on 6 of WSe₂(0001), with [1-10] along [1-100], in 56.6 Å² and 184 atoms; the film is strained by +4.4% and −3.6% in the plane and −0.7% along its normal", "values": {"valence_offset_eV": -0.72, "conduction_offset_eV": 0.1, "work_of_separation_J_per_m2": 0.5, "shortest_distance_across_A": 2.89, "interface_dipole_eV": 0.59, "alignment": "between types I and II, as the two conduction edges are nearly level"}, "standard_errors": {}, "definitions": {"valence_offset_eV": "The film's valence edge less the substrate's.", "conduction_offset_eV": "The film's conduction edge less the substrate's.", "work_of_separation_J_per_m2": "The energy to part the interface into two relaxed slabs, with the film still strained.", "shortest_distance_across_A": "The shortest distance between an atom of the substrate and one of the film.", "interface_dipole_eV": "How far joining raises the film's levels against the substrate's, from where a common vacuum level puts them."}, "search": ["the learned potential PET-MAD, with D3's dispersion, relaxed 32 placings, and has a work of separation of 0.64 J/m² for this one", "WSe₂ ends, before relaxing and in one cell of its face, in Se, W at 1.7 Å", "Ta₃N₅ ends, before relaxing and in one cell of its face, in N₃, Ta₃ at 0.6 Å, N₂ at 0.9 Å, N₂ at 1.3 Å"], "other_endings": [], "bonding": "shortest distance across 2.89 Å (N–Se, the film's atom first); contacts within 1.17 times their covalent radii and 0.7 Å of both atoms' shortest: Ta–Se 5.3 per nm² at 3.01–3.17 Å", "structure": {"cell_A": [[0.0, 5.715, 0.0], [-9.898, 0.0, 0.0], [0.0, 0.0, 64.0]], "symbols": "Se W Se Se W Se Se W Se Se W Se Se W Se Se W Se Se W Se Se W Se Se W Se Se W Se Se W Se Se W Se Se W Se Se W Se Se W Se Se W Se Se W Se Se W Se Se W Se Se W Se Se W Se Se W Se Se W Se Se W Se N N N Ta Ta Ta N N N N Ta Ta Ta N N N N N N Ta Ta Ta N N N N Ta Ta Ta N N N N N N Ta Ta Ta N N N N Ta Ta Ta N N N N N N Ta Ta Ta N N N N Ta Ta Ta N N N N N N Ta Ta Ta N N N N Ta Ta Ta N N N N N N Ta Ta Ta N N N N Ta Ta Ta N N N N N N Ta Ta Ta N N N N Ta Ta Ta N N N", "substrate_atoms": 72, "positions_from_the_learned_potential_A": [[-4.94, 0.95, 7.39], [-6.59, 1.9, 9.05], [-4.95, 0.95, 10.71], [-6.6, 1.9, 14.03], [-4.95, 0.95, 15.7], [-6.6, 1.9, 17.36], [-4.95, 0.95, 20.57], [-6.6, 1.9, 22.24], [-4.95, 0.95, 23.9], [-6.6, 0.01, 27.09], [-4.95, 4.77, 28.75], [-6.6, 0.01, 30.41], [-6.59, 3.8, 7.39], [-8.24, 4.76, 9.05], [-6.59, 3.8, 10.71], [-8.25, 4.76, 14.03], [-6.6, 3.81, 15.7], [-8.25, 4.76, 17.36], [-6.6, 3.81, 20.57], [-8.25, 4.76, 22.24], [-6.6, 3.81, 23.9], [-8.26, 2.86, 27.1], [-6.6, 1.93, 28.76], [-8.24, 2.89, 30.41], [-1.64, 0.95, 7.39], [-3.3, 1.9, 9.05], [-1.65, 0.95, 10.71], [-3.3, 1.9, 14.03], [-1.65, 0.95, 15.7], [-3.3, 1.9, 17.36], [-1.65, 0.95, 20.57], [-3.3, 1.9, 22.24], [-1.65, 0.95, 23.9], [-3.29, 0.0, 27.11], [-1.65, 4.75, 28.78], [-3.31, 5.7, 30.43], [-3.29, 3.8, 7.39], [-4.95, 4.76, 9.05], [-3.3, 3.8, 10.71], [-4.95, 4.76, 14.03], [-3.3, 3.81, 15.7], [-4.95, 4.76, 17.36], [-3.3, 3.81, 20.57], [-4.95, 4.76, 22.24], [-3.3, 3.81, 23.9], [-4.94, 2.86, 27.1], [-3.3, 1.91, 28.78], [-4.95, 2.89, 30.41], [-8.24, 0.95, 7.39], [-9.89, 1.9, 9.05], [-8.24, 0.95, 10.71], [-9.9, 1.9, 14.03], [-8.25, 0.95, 15.7], [-9.9, 1.9, 17.36], [-8.25, 0.95, 20.57], [-9.9, 1.9, 22.24], [-8.25, 0.95, 23.9], [-0.01, 0.0, 27.11], [-8.25, 4.77, 28.75], [-9.89, 5.69, 30.43], [-9.89, 3.8, 7.39], [-1.65, 4.76, 9.05], [-9.89, 3.8, 10.71], [-1.65, 4.76, 14.03], [-0.0, 3.81, 15.7], [-1.65, 4.76, 17.36], [-0.0, 3.81, 20.57], [-1.65, 4.76, 22.24], [-0.0, 3.81, 23.9], [-1.65, 2.85, 27.12], [-9.9, 1.91, 28.78], [-1.65, 2.85, 30.45], [-9.84, 4.48, 56.61], [-3.45, 4.4, 56.57], [-6.63, 5.15, 56.32], [-1.69, 5.3, 56.03], [-4.79, 0.1, 55.84], [-8.52, 0.11, 55.83], [-0.45, 1.16, 55.53], [-2.97, 1.23, 55.96], [-7.94, 2.15, 55.55], [-5.33, 2.06, 55.29], [-3.53, 2.88, 55.19], [-9.72, 2.91, 55.12], [-6.63, 3.51, 54.88], [-1.68, 4.05, 54.58], [-8.38, 4.72, 54.31], [-4.88, 4.73, 54.31], [-9.8, 2.73, 53.04], [-3.41, 2.7, 53.05], [-6.63, 3.36, 52.8], [-1.68, 3.78, 52.56], [-4.75, 4.45, 52.33], [-8.49, 4.45, 52.32], [-0.38, 5.29, 51.97], [-2.95, 5.29, 52.0], [-7.9, 0.53, 51.76], [-5.32, 0.51, 51.73], [-3.53, 1.35, 51.45], [-9.7, 1.36, 51.46], [-6.62, 2.03, 51.22], [-1.67, 2.46, 51.04], [-8.37, 3.14, 50.79], [-4.86, 3.14, 50.8], [-9.8, 1.25, 49.43], [-3.41, 1.24, 49.43], [-6.62, 1.93, 49.18], [-1.66, 2.35, 48.99], [-4.76, 3.03, 48.77], [-8.48, 3.02, 48.76], [-0.38, 3.86, 48.46], [-2.96, 3.87, 48.49], [-7.9, 4.81, 48.17], [-5.32, 4.79, 48.13], [-3.53, 5.64, 47.85], [-9.7, 5.64, 47.86], [-6.62, 0.6, 47.63], [-1.67, 1.02, 47.44], [-8.37, 1.71, 47.19], [-4.86, 1.71, 47.2], [-9.8, 5.54, 45.83], [-3.41, 5.52, 45.83], [-6.62, 0.5, 45.58], [-1.66, 0.92, 45.4], [-4.76, 1.6, 45.17], [-8.48, 1.59, 45.17], [-0.38, 2.43, 44.86], [-2.96, 2.44, 44.89], [-7.9, 3.38, 44.57], [-5.32, 3.36, 44.53], [-3.53, 4.21, 44.25], [-9.7, 4.21, 44.26], [-6.62, 4.88, 44.03], [-1.67, 5.31, 43.84], [-8.37, 0.28, 43.59], [-4.86, 0.28, 43.6], [-9.8, 4.1, 42.23], [-3.41, 4.09, 42.23], [-6.62, 4.78, 41.99], [-1.66, 5.2, 41.8], [-4.76, 0.17, 41.57], [-8.48, 0.16, 41.57], [-0.38, 1.0, 41.26], [-2.96, 1.01, 41.3], [-7.9, 1.95, 40.97], [-5.32, 1.93, 40.93], [-3.53, 2.78, 40.66], [-9.7, 2.78, 40.66], [-6.62, 3.45, 40.43], [-1.67, 3.88, 40.24], [-8.37, 4.56, 40.0], [-4.86, 4.56, 40.0], [-9.8, 2.67, 38.63], [-3.41, 2.66, 38.63], [-6.62, 3.35, 38.39], [-1.66, 3.77, 38.2], [-4.76, 4.45, 37.98], [-8.48, 4.45, 37.97], [-0.38, 5.28, 37.72], [-2.95, 5.28, 37.73], [-7.9, 0.51, 37.43], [-5.33, 0.51, 37.42], [-3.53, 1.34, 37.11], [-9.7, 1.34, 37.11], [-6.61, 2.02, 36.86], [-1.66, 2.44, 36.63], [-8.38, 3.09, 36.38], [-4.86, 3.1, 36.38], [-9.81, 1.06, 35.12], [-3.4, 1.06, 35.12], [-6.61, 1.75, 34.84], [-1.66, 2.28, 34.56], [-4.75, 2.91, 34.3], [-8.47, 2.91, 34.31], [-0.36, 3.68, 33.96], [-2.95, 3.72, 34.05], [-7.87, 4.63, 33.74], [-5.33, 4.61, 33.62], [-3.51, 5.69, 33.57], [-9.69, 5.69, 33.57], [-6.6, 0.5, 33.35], [-1.66, 0.71, 33.14], [-8.37, 1.39, 32.88], [-4.84, 1.4, 32.89]], "relaxed_positions_A": [[-4.94, 0.95, 7.39], [-6.59, 1.9, 9.05], [-4.95, 0.95, 10.71], [-6.6, 1.9, 14.03], [-4.95, 0.95, 15.7], [-6.6, 1.9, 17.36], [-4.95, 0.95, 20.57], [-6.6, 1.9, 22.24], [-4.95, 0.95, 23.9], [-6.6, 0.03, 27.13], [-4.95, 4.78, 28.78], [-6.6, 0.02, 30.44], [-6.59, 3.8, 7.39], [-8.24, 4.76, 9.05], [-6.59, 3.8, 10.71], [-8.25, 4.76, 14.03], [-6.6, 3.81, 15.7], [-8.25, 4.76, 17.36], [-6.6, 3.81, 20.57], [-8.25, 4.76, 22.24], [-6.6, 3.81, 23.9], [-8.26, 2.87, 27.13], [-6.6, 1.94, 28.8], [-8.25, 2.9, 30.46], [-1.64, 0.95, 7.39], [-3.3, 1.9, 9.05], [-1.65, 0.95, 10.71], [-3.3, 1.9, 14.03], [-1.65, 0.95, 15.7], [-3.3, 1.9, 17.36], [-1.65, 0.95, 20.57], [-3.3, 1.9, 22.24], [-1.65, 0.95, 23.9], [-3.29, 0.02, 27.15], [-1.65, 4.76, 28.81], [-3.31, 5.7, 30.46], [-3.29, 3.8, 7.39], [-4.95, 4.76, 9.05], [-3.3, 3.8, 10.71], [-4.95, 4.76, 14.03], [-3.3, 3.81, 15.7], [-4.95, 4.76, 17.36], [-3.3, 3.81, 20.57], [-4.95, 4.76, 22.24], [-3.3, 3.81, 23.9], [-4.94, 2.87, 27.13], [-3.3, 1.92, 28.82], [-4.95, 2.9, 30.46], [-8.24, 0.95, 7.39], [-9.89, 1.9, 9.05], [-8.24, 0.95, 10.71], [-9.9, 1.9, 14.03], [-8.25, 0.95, 15.7], [-9.9, 1.9, 17.36], [-8.25, 0.95, 20.57], [-9.9, 1.9, 22.24], [-8.25, 0.95, 23.9], [-0.02, 0.02, 27.15], [-8.25, 4.78, 28.78], [-9.89, 5.7, 30.46], [-9.89, 3.8, 7.39], [-1.65, 4.76, 9.05], [-9.89, 3.8, 10.71], [-1.65, 4.76, 14.03], [0.0, 3.81, 15.7], [-1.65, 4.76, 17.36], [0.0, 3.81, 20.57], [-1.65, 4.76, 22.24], [0.0, 3.81, 23.9], [-1.65, 2.86, 27.15], [-9.9, 1.92, 28.82], [-1.65, 2.86, 30.5], [-9.83, 4.47, 56.66], [-3.44, 4.39, 56.63], [-6.63, 5.14, 56.37], [-1.69, 5.29, 56.08], [-4.78, 0.09, 55.89], [-8.52, 0.1, 55.89], [-0.44, 1.15, 55.58], [-2.96, 1.21, 56.01], [-7.93, 2.14, 55.61], [-5.33, 2.05, 55.34], [-3.53, 2.87, 55.24], [-9.71, 2.89, 55.17], [-6.62, 3.5, 54.93], [-1.68, 4.04, 54.63], [-8.38, 4.71, 54.37], [-4.88, 4.72, 54.36], [-9.8, 2.72, 53.09], [-3.41, 2.69, 53.1], [-6.63, 3.35, 52.86], [-1.68, 3.77, 52.61], [-4.74, 4.43, 52.38], [-8.48, 4.44, 52.37], [-0.38, 5.28, 52.02], [-2.95, 5.28, 52.05], [-7.9, 0.51, 51.82], [-5.32, 0.5, 51.78], [-3.53, 1.34, 51.5], [-9.7, 1.35, 51.51], [-6.62, 2.02, 51.28], [-1.66, 2.44, 51.09], [-8.37, 3.12, 50.84], [-4.86, 3.12, 50.85], [-9.8, 1.24, 49.48], [-3.41, 1.23, 49.48], [-6.61, 1.92, 49.23], [-1.66, 2.34, 49.05], [-4.75, 3.02, 48.82], [-8.48, 3.01, 48.82], [-0.38, 3.85, 48.51], [-2.95, 3.86, 48.54], [-7.9, 4.8, 48.22], [-5.32, 4.78, 48.18], [-3.53, 5.62, 47.9], [-9.7, 5.63, 47.91], [-6.62, 0.59, 47.68], [-1.66, 1.01, 47.49], [-8.37, 1.69, 47.24], [-4.86, 1.69, 47.25], [-9.8, 5.52, 45.88], [-3.41, 5.51, 45.88], [-6.61, 0.48, 45.64], [-1.66, 0.91, 45.45], [-4.75, 1.59, 45.22], [-8.48, 1.58, 45.22], [-0.38, 2.42, 44.91], [-2.95, 2.43, 44.95], [-7.9, 3.37, 44.62], [-5.32, 3.35, 44.58], [-3.53, 4.19, 44.31], [-9.7, 4.2, 44.31], [-6.62, 4.87, 44.08], [-1.66, 5.3, 43.89], [-8.37, 0.26, 43.65], [-4.86, 0.26, 43.65], [-9.8, 4.09, 42.28], [-3.41, 4.08, 42.28], [-6.61, 4.77, 42.04], [-1.66, 5.19, 41.85], [-4.75, 0.16, 41.63], [-8.48, 0.15, 41.62], [-0.38, 0.99, 41.32], [-2.95, 1.0, 41.35], [-7.9, 1.94, 41.02], [-5.32, 1.92, 40.98], [-3.53, 2.76, 40.71], [-9.7, 2.77, 40.71], [-6.62, 3.44, 40.48], [-1.66, 3.86, 40.3], [-8.37, 4.55, 40.05], [-4.86, 4.55, 40.05], [-9.8, 2.66, 38.68], [-3.41, 2.65, 38.68], [-6.61, 3.34, 38.44], [-1.66, 3.76, 38.25], [-4.75, 4.44, 38.03], [-8.48, 4.43, 38.02], [-0.38, 5.26, 37.75], [-2.95, 5.26, 37.76], [-7.89, 0.49, 37.47], [-5.33, 0.5, 37.47], [-3.52, 1.33, 37.16], [-9.69, 1.33, 37.16], [-6.61, 2.0, 36.9], [-1.66, 2.4, 36.68], [-8.37, 3.08, 36.43], [-4.85, 3.08, 36.43], [-9.78, 1.07, 35.17], [-3.43, 1.07, 35.17], [-6.61, 1.73, 34.91], [-1.66, 2.28, 34.62], [-4.74, 2.91, 34.35], [-8.47, 2.9, 34.37], [-0.36, 3.68, 34.03], [-2.95, 3.71, 34.11], [-7.87, 4.62, 33.8], [-5.32, 4.6, 33.68], [-3.5, 5.68, 33.63], [-9.69, 5.68, 33.63], [-6.6, 0.5, 33.41], [-1.65, 0.73, 33.2], [-8.36, 1.38, 32.91], [-4.84, 1.39, 32.92]], "largest_force_eV_per_A": 0.054}, "notes_on_the_results": {"warnings": ["The joined cell has rearranged, moving an atom of Se in WSe₂ by 1.9 Å, and another search could end elsewhere.", "Alone, the slab of WSe₂ has rearranged, moving an atom of Se by 1.9 Å, much as in the joined cell. Its bare levels are that slab's, and the work is measured against it."]}, "run_times": ["structure search with the learned potential PET-MAD and D3 (184 atoms): 338 s on 16 vCPUs (AMD EPYC).", "r²SCAN+rVV10 potentials and edges of a bulk crystal in our DFT code, 2 runs (6 to 16 atoms): 6 s each on 16 vCPUs (AMD EPYC).", "HSE06 band edges of a bulk crystal in our DFT code, 2 runs (6 to 16 atoms): 13 to 15 s each on 16 vCPUs (AMD EPYC).", "r²SCAN+rVV10 relaxation of a slab in our DFT code, 3 runs (72 to 184 atoms): 108 to 1,006 s each on 16 vCPUs (AMD EPYC).", "r²SCAN+rVV10 single point of a slab in our DFT code, 3 runs (72 to 184 atoms): 57 to 332 s each on 16 vCPUs (AMD EPYC)."]}